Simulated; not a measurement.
{"formula": "Ba2Mo2N5", "space_group": "C2/m", "property": "orbital make-up of the electronic states", "method": {"name": "r²SCAN, with Löwdin's projections of the states", "program": "our DFT code", "known_error": "In our tests on 61 crystals, our DFT code and VASP agreed within 0.05 eV on a centre and 1 point on a share nine times in ten, but another choice of orbitals often changes a share by 10 to 60% of itself, and typically moves a centre by 0.1 eV, or by 0.3 for an early metal's d and 0.7 for a metal's p."}, "notes": ["Our DFT code projects the states on free atoms' orbitals, made orthogonal by Löwdin's method, and our own script averages over energy, so counts and shares are approximate.", "A shell's centre is the mean energy of the middle 80% of its filled states, over all its element's atoms, and its marks are the means around their 10% and 90% points. Its count includes its share of the bonds, so a formally empty shell has one too.", "What a shell has below the lowest energy that is counted, as in the 2s bands of N, O and F, is left out, so its count can be short.", "Energies are from the Fermi level, and states are counted down to −12 eV, or −17 for Ba 5p. A shell may have gaps between its marks, so its centre is a mean and needn't be a level. Weight in a distant band can pull a mark far out, and the centre too.", "Densities of states are of both spins, and are converged to about 5%, except beside narrow peaks and in dips. Those at the Fermi level are averaged over about 0.1 eV, so beside a steep edge they take in its tail.", "The rest of the states lies in shells that aren't named, such as most elements' outer s, or in no orbital, as between the atoms. Most metals' empty p shells aren't projected on, so their neighbours' counts and shares take in part of that weight.", "The empty d shell of Ba is projected on for the shares, and not for the counts.", "The d shell of Ba is wide enough to take in part of the neighbours' states, so its weight at the Fermi level can be too high.", "These states are calculated without spin–orbit coupling, which would split Ba 5p."], "values": {"filled_shells": {"Ba 5p": {"electrons_per_atom": 5.9, "centre_eV": -13.82, "lower_mark_eV": -15.4, "upper_mark_eV": -12.8}, "Mo 4d": {"electrons_per_atom": 3.9, "centre_eV": -5.09, "lower_mark_eV": -6.5, "upper_mark_eV": -1.8}, "N 2p": {"electrons_per_atom": 4.1, "centre_eV": -4.08, "lower_mark_eV": -6.2, "upper_mark_eV": -2.2}}, "states_at_the_fermi_level_per_eV_per_atom": 0.11, "mean_states_per_eV_per_atom_in_ranges_from_the_fermi_level": {"−1.5 to 0 eV": 0.074, "−0.3 to 0 eV": 0.11, "0 to 0.3 eV": 0.15, "0 to 1.5 eV": 0.4}, "shares_at_the_fermi_level_percent": {"Mo 4d": 71, "N 2p": 22, "Ba 5d": 4, "the rest": 4}, "states_at_the_fermi_level_per_eV_per_atom_of_its_element": {"Ba 5d": 0.019, "Mo 4d": 0.36, "N 2p": 0.045}}, "structure": {"cell": {"a": 11.639, "b": 3.974, "c": 6.652, "beta": 100.83}, "sites": [["Ba", "4i", 0.4131, 0, 0.6843], ["Mo", "4i", 0.1491, 0, 0.8999], ["N", "2a", 0, 0, 0], ["N", "4i", 0.1231, 0, 0.6309], ["N", "4i", 0.3245, 0, 0.0221]], "relaxed_in": "r²SCAN", "starting_structure": "a guess, made by putting other elements into another crystal's structure, and relaxing or resizing it with learned potentials"}, "ground_state": {"method": "r²SCAN", "program": "our DFT code", "energy_above_hull_meV_per_atom": 0, "magnetic_order": "none"}, "notes_on_the_results": {"notes": ["Within 1.5 eV of the Fermi level the density of states, per eV and atom and averaged over about 0.1 eV, is highest (0.95) at +1.35 eV. Unaveraged, it is under 0.002, as in a gap or a very light band, from about −1.83 to −0.93 eV."]}, "run_times": {"this_property": ["Our DFT code, r²SCAN single point with density of states, 2 runs (9 atoms, 600 k-points, 3,240-point k-mesh for the density of states): 38 to 40 s each on 16 vCPUs (AMD EPYC).", "Of these, the runs added for the analysis of the shells (methods run: r²SCAN) used 10 vCPU-minutes.", "Of these, the runs added for the analysis of the Fermi level (methods run: r²SCAN) used 11 vCPU-minutes.", "A calculation may also rest on runs that weren't added for it."]}}